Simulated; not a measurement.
{"formula": "Sc4PdIn12", "space_group": "Im-3m", "property": "plasma frequency and Fermi velocity", "method": {"name": "r²SCAN", "program": "The DFT code and BoltzTraP2 26.3.1", "known_error": "In our tests on 28 metals, its plasma frequencies missed the measured ones by 13% in the median and were mostly too high, most of all in the magnets Fe and FeSn, at 1.7 and 2.6 times the measured."}, "notes": ["BoltzTraP2 interpolated the bands from 2600 irreducible k-points. The sums over the Fermi surface are at 300 K, without spin–orbit coupling. The plasma frequency is Drude's, unscreened. All electrons are taken to have one mean free path λ, which isn't calculated. Correlations that make electrons heavier are left out."], "values": {"plasma_frequency_eV": 2.92, "rms_fermi_velocity_1e5_m_per_s": 4.8, "resistivity_times_mean_free_path_1e-16_ohm_m2": 31.3}, "structure": {"cell": {"a": 9.174}, "sites": [["Sc", "8c", 0.25, 0.25, 0.25], ["Pd", "2a", 0, 0, 0], ["In", "12d", 0.25, 0, 0.5], ["In", "12e", 0.2838, 0, 0]], "relaxed_in": "r²SCAN", "starting_structure": "a guess, made by putting other elements into a known structure and scaling its cell"}, "ground_state": {"method": "r²SCAN", "program": "dft", "energy_above_hull_meV_per_atom": 79, "magnetic_order": "none"}, "notes_on_the_results": {"notes": ["On their own k-mesh, these sums have 0.32 states per eV and atom at the Fermi level."]}, "run_times": {"this_property": ["r²SCAN single point with band energies (17 atoms, 5×5×5 k-mesh, bands at 16 k-points): 18 s on 4 vCPUs (AMD EPYC).", "r²SCAN single point with band energies, 13 runs (17 atoms, 5×5×5 k-mesh): from 10 s (bands at 34 k-points) to 2.8 min (bands at 946 k-points) on 16 vCPUs, summing to 13 min.", "BoltzTraP2, band interpolation and Boltzmann transport, 7 runs (17 atoms, 7 bands): from 4 s (16 irreducible k-points) to 96 s (2,600 irreducible k-points) on 4 vCPUs (Intel Xeon), summing to 2.3 min.", "Together these used 3.6 vCPU-hours."]}}